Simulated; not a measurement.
{"series": "Adsorption of single atoms on bare tetragonal SrTiO₃(001), SrO-ended", "what_changes": "the element", "about": "These values are gathered from the members' own records, and the series may have further members that aren't given here. A pair of members is compared in the methods that have both. The methods disagree on it if two put it in opposite orders, each by more than any stated margin, and it's otherwise too close to tell if one is within that margin. Signs are counted likewise. A percentage is null where the mean size is within the margin. Agreement between methods doesn't show that they're right.", "quantities": [{"quantity": "adsorption energy, in eV", "methods_and_checks": ["Plane-wave PAW DFT, with one adsorbate in a periodic slab's cell. A learned potential proposed the poses, r²SCAN+rVV10 relaxed the best, and the other functionals took its lowest structure, which they relaxed again on metals and left as it was elsewhere, so another form may be lower in them. Each value is for the lowest structure found in which the adsorbate stays whole, counted from the clean slab and the free adsorbate, and is negative for binding. A member that reacted in every start, or in effect in its lowest structure, is missing. Reactions weren't searched for and no barrier was calculated, so a member with no remark on a lower product may be only metastable too. Members can also differ in their cell, as each one's coverage shows, and unlike surfaces in their slab's thickness and in how fully they're ended."], "members": [{"member": "H", "note": "0.8 per nm²; H bonded to the surface's O at 0.96 Å, with 1 Ti–O bond of the slab opened; on a denser k-mesh than usual; this state may have a partly filled band, so its energy may depend more than usual on the coverage; its class is unchecked against measurements; its own record has a doubt", "r²SCAN+rVV10": -2.15, "rev-vdW-DF2": -2.36, "RPBE-D3": -2.36}, {"member": "N", "note": "0.8 per nm²; N bonded to the surface's Ti at 2.23 Å, with 1 Ti–O and 2 Sr–O bonds of the slab opened; its class is unchecked against measurements", "r²SCAN+rVV10": -2.21, "rev-vdW-DF2": -2.58, "RPBE-D3": -2.46, "HSE06-D3": -2.32, "ωB97M-V": -2.12}, {"member": "O", "note": "0.8 per nm²; O bonded to the surface's Sr at 2.48 Å; its class is unchecked against measurements", "r²SCAN+rVV10": -2.99, "rev-vdW-DF2": -3.33, "RPBE-D3": -3.02, "HSE06-D3": -2.84, "ωB97M-V": -2.9}, {"member": "F", "note": "0.8 per nm²; F bonded to the surface's Sr at 2.38 Å; its class is unchecked against measurements", "r²SCAN+rVV10": -3.26, "rev-vdW-DF2": -3.4, "RPBE-D3": -3.25, "HSE06-D3": -2.98, "ωB97M-V": -2.96}, {"member": "Cl", "note": "0.8 per nm²; Cl bonded to the surface's Sr at 2.95 Å; its class is unchecked against measurements", "r²SCAN+rVV10": -2.4, "rev-vdW-DF2": -2.3, "RPBE-D3": -2.32, "HSE06-D3": -2.32, "ωB97M-V": -2.07}], "agreement": {"margin": 0.05, "all methods": {"on_each_member's_sign": {"agree": 5, "disagree": 0}, "on_each_pair's_order": {"agree": 8, "disagree": 2}}, "rev-vdW-DF2 against r²SCAN+rVV10": {"on_each_member's_sign": {"agree": 5, "disagree": 0}, "on_each_pair's_order": {"agree": 8, "disagree": 2}, "mean_difference": -0.192, "mean_absolute_difference_as_percent_of_the_mean_size": 8.9, "mean_absolute_difference_in_changes_between_members_as_percent_of_their_mean_size": 38.0}, "RPBE-D3 against r²SCAN+rVV10": {"on_each_member's_sign": {"agree": 5, "disagree": 0}, "on_each_pair's_order": {"agree": 8, "disagree": 1, "too_close_to_tell": 1}, "mean_difference": -0.08, "mean_absolute_difference_as_percent_of_the_mean_size": 4.5, "mean_absolute_difference_in_changes_between_members_as_percent_of_their_mean_size": 29.3}, "HSE06-D3 against r²SCAN+rVV10": {"on_each_member's_sign": {"agree": 4, "disagree": 0}, "on_each_pair's_order": {"agree": 5, "disagree": 0, "too_close_to_tell": 1}, "mean_difference": 0.1, "mean_absolute_difference_as_percent_of_the_mean_size": 5.7, "mean_absolute_difference_in_changes_between_members_as_percent_of_their_mean_size": 33.2}, "ωB97M-V against r²SCAN+rVV10": {"on_each_member's_sign": {"agree": 4, "disagree": 0}, "on_each_pair's_order": {"agree": 5, "disagree": 0, "too_close_to_tell": 1}, "mean_difference": 0.203, "mean_absolute_difference_as_percent_of_the_mean_size": 7.5, "mean_absolute_difference_in_changes_between_members_as_percent_of_their_mean_size": 24.9}}}]}